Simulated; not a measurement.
{"material": "Fm-3m TaC(100) on Pmn2₁ Cu₂ZnSiS₄(110)", "family": "metals on semiconductors and insulators", "design": {"substrate": "Cu2ZnSiS4", "film": "TaC", "fit": 1}, "method": "One abrupt interface between two stoichiometric slabs in vacuum, at 0 K, with the film strained to the substrate. Indices are on the axes of each space group's standard setting. Each crystal was relaxed beforehand in r²SCAN+rVV10 in VASP. The learned potential PET-MAD ranked its faces and endings, and with D3 chose the arrangement, and but for magnetic metals and some other magnets set the film's thinning and inner displacements and each slab's far face, which DFT holds as they are. r²SCAN+rVV10 in our DFT code (PAW, 480 eV, dipole correction) relaxed up to 6 Å on each side of the interface, and the same atoms of each slab alone, for up to three pairs of endings. The values are those of the pair with the highest work of separation less the cost of its two cuts, which is the potential's less what the bare slabs gain in DFT. Band edges are those of the unstrained bulk crystals in HSE06, plus any spin–orbit shift from r²SCAN in VASP, lined up by the atoms' potentials in each slab's middle, and followed to the interface along any field there.", "check_against_measurements": {"summary": "The barriers were compared with published measurements on 249 pairs, whatever face was measured and with a pair's two barriers related by its measured gap, and were 0.45 eV off for electrons and 0.53 for holes (root mean square), with the largest misses on wide gaps. Their differences between two substrates under one metal beat predicting none, though for electrons only narrowly without the gaps of over 5 eV, but those between two metals on one substrate didn't: they were 0.44 eV off against 0.38, though 70% of those measured at 0.2 eV or more had the right sign. The works were compared with those of 62 pairs, mostly from liquid drops on ceramics or glass and then raised by 28% (the median by which the solid metals' calculated surface energies exceed their liquids' measured surface tensions), and were 0.76 J/m² too high on average, most of all on nitrides, SiC and diamond, and their differences were worse than predicting none (1.04 against 0.54 J/m²). The dipole is unchecked. Where two metals' barriers were calculated to differ by 0.65 eV or more, the measured difference was typically a third of that, so a ranking of metals is the calculation's, and may not hold in real contacts. The 25 electron barriers that were calculated at 0.6 eV or less, with 1.5 eV or more for holes, were 0.5 eV too low on average. About a fifth of the library was added after this comparison: most of its magnets, ordered alloys and semimetals, every crystal of over 24 atoms, and those with Pr, Nd or a noble gas. Eleven electron barriers with those metals, seven of them Cr's, were then 0.77 eV off, or 0.43 without Cr on BN, which was 2.2 eV too low. Three more were stopped unfinished.", "properties": {"electron barrier": {"bar": "missed, with an error in a change of substrate of 0.63 eV, against a bar of 0.40 and 1.31 for predicting no change", "least_change_taken_as_resolved": "0.65 eV"}, "hole barrier": {"bar": "missed, with an error in a change of substrate of 0.80 eV, against a bar of 0.40 and 1.71 for predicting no change", "least_change_taken_as_resolved": "0.8 eV"}}, "failed": {"a barrier's change between two metals on one substrate": "an error of 0.44 eV, against a bar of 0.40 and 0.38 for predicting no change", "work of separation": "an error in a change of 1.04 J/m², against a bar of 0.45 and 0.54 for predicting no change"}}, "warnings": ["Nothing tests how far the two crystals would react in time, or whether this interface could be grown. Other faces, endings or oxygen contents can give very different values."], "caution": "Some of these results are doubtful; see the notes after them.", "substrate": {"formula": "Cu2ZnSiS4", "space_group": "Pmn2_1", "lattice_lengths_A": [7.283, 6.384, 6.099], "face": "(110)", "cells_in_the_ending": 1, "outer_planes_before_relaxing": "ZnS, CuS at 0.4 Å, CuS at 1.1 Å, SiS at 1.6 Å", "on_the_relaxed_bare_face": "each element's outermost atom lies at a depth of 0.0 Å for S, 0.7 Å for Zn, 0.9 Å for Cu and 1.6 Å for Si", "hse06_gap_eV": 2.7, "r2scan_rvv10_gap_without_spin_orbit_coupling_eV": 1.81, "spin_orbit_coupling_included": true, "bare_ionisation_energy_eV": 5.7, "bare_electron_affinity_eV": 3.0}, "film": {"formula": "TaC", "space_group": "Fm-3m", "lattice_lengths_A": [4.455, 4.455, 4.455], "face": "(100)", "cells_in_the_ending": 1, "outer_planes_before_relaxing": "TaC, TaC at 2.2 Å", "on_the_relaxed_bare_face": "each element's outermost atom lies at a depth of 0.0 Å for C and 0.2 Å for Ta", "note": "The lattice lengths are the unstrained crystal's, and the bare levels the strained film's.", "bare_work_function_eV": 3.67}, "fit": "6 cells of TaC(100) on 1 of Cu₂ZnSiS₄(110), with [011] along [001], in 59.1 Å² and 136 atoms; the film is strained by +2.5% and −3.2% in the plane and +0.2% along its normal", "values": {"electron_barrier_eV": 1.13, "hole_barrier_eV": 1.57, "work_of_separation_J_per_m2": 0.7, "shortest_distance_across_A": 2.3, "interface_dipole_eV": -0.46}, "standard_errors": {}, "definitions": {"electron_barrier_eV": "The substrate's conduction edge less the Fermi level.", "hole_barrier_eV": "The Fermi level less the substrate's valence edge.", "work_of_separation_J_per_m2": "The energy to part the interface into two relaxed slabs, with the film still strained.", "shortest_distance_across_A": "The shortest distance between an atom of the substrate and one of the film.", "interface_dipole_eV": "How far joining raises the film's levels against the substrate's, from where a common vacuum level puts them."}, "search": ["the learned potential PET-MAD, with D3's dispersion, relaxed 32 placings, and has a work of separation of 0.76 J/m² for this one", "Cu₂ZnSiS₄ ends, before relaxing and in one cell of its face, in ZnS, CuS at 0.4 Å, CuS at 1.1 Å, SiS at 1.6 Å", "TaC ends, before relaxing and in one cell of its face, in TaC, TaC at 2.2 Å"], "other_endings": [], "bonding": "shortest distance across 2.30 Å (C–Zn, the film's atom first); contacts within 1.17 times their covalent radii and 0.7 Å of both atoms' shortest: C–Zn 1.7 per nm² at 2.30 Å, Ta–S 3.4 per nm² at 2.61–2.83 Å, Ta–Zn 1.7 per nm² at 2.76 Å, Ta–Cu 1.7 per nm² at 3.27 Å", "structure": {"cell_A": [[6.099, 0.0, 0.0], [0.0, 9.685, 0.0], [0.0, 0.0, 44.8]], "symbols": "Zn S Cu S Cu S Si S S Si S Cu S Cu S Zn Zn S Cu S Cu S Si S S Si S Cu S Cu S Zn Zn S Cu S Cu S Si S S Si S Cu S Cu S Zn Zn S Cu S Cu S Si S S Si S Cu S Cu S Zn Ta C Ta C Ta C Ta C Ta C Ta C Ta C Ta C Ta C Ta C Ta C Ta C Ta C Ta C Ta C Ta C Ta C Ta C Ta C Ta C Ta C Ta C Ta C Ta C Ta C Ta C Ta C Ta C Ta C Ta C Ta C Ta C Ta C Ta C Ta C Ta C", "substrate_atoms": 64, "positions_from_the_learned_potential_A": [[5.89, 3.18, 7.21], [3.77, 2.81, 6.53], [2.88, 4.63, 7.46], [0.77, 5.22, 7.04], [5.8, 9.26, 8.29], [3.73, 9.22, 7.62], [3.11, 1.48, 8.08], [0.94, 1.41, 8.03], [4.02, 5.85, 8.93], [0.07, 5.77, 8.98], [0.85, 7.72, 9.38], [3.13, 7.93, 9.36], [3.8, 2.17, 10.04], [6.08, 2.22, 9.96], [0.74, 4.35, 10.45], [3.09, 4.37, 10.47], [0.04, 8.44, 11.45], [3.82, 8.41, 11.47], [3.03, 0.83, 11.75], [0.77, 0.94, 11.79], [6.08, 5.02, 12.5], [3.82, 5.07, 12.6], [3.09, 7.06, 12.96], [0.95, 7.02, 13.0], [4.0, 1.6, 13.67], [0.05, 1.55, 13.72], [0.77, 3.54, 14.07], [3.03, 3.6, 14.17], [3.82, 7.67, 14.88], [6.08, 7.78, 14.92], [0.75, 0.23, 15.23], [3.09, 0.19, 15.27], [0.04, 4.21, 16.21], [3.8, 4.18, 16.24], [3.03, 6.31, 16.55], [0.77, 6.42, 16.59], [6.08, 0.81, 17.3], [3.82, 0.86, 17.4], [3.09, 2.85, 17.76], [0.95, 2.81, 17.8], [4.0, 7.07, 18.47], [0.05, 7.03, 18.52], [0.77, 9.02, 18.87], [3.03, 9.07, 18.97], [3.8, 3.42, 19.71], [6.05, 3.59, 19.68], [0.76, 5.69, 20.02], [3.09, 5.61, 19.97], [0.06, 0.05, 20.99], [3.8, 0.01, 21.06], [3.01, 2.17, 21.5], [0.73, 2.29, 21.39], [0.05, 6.17, 22.12], [3.87, 6.25, 22.1], [3.13, 8.22, 22.45], [1.0, 8.21, 22.52], [3.97, 2.85, 23.49], [0.02, 3.0, 23.29], [0.68, 4.91, 23.91], [2.81, 4.72, 23.33], [3.93, 8.71, 24.39], [6.06, 9.22, 24.18], [0.78, 1.54, 24.62], [3.04, 1.09, 24.81], [2.41, 3.7, 38.05], [0.88, 2.08, 38.27], [0.88, 5.31, 35.91], [2.4, 3.7, 35.98], [2.4, 3.7, 33.73], [3.93, 5.31, 33.73], [0.88, 5.32, 31.48], [2.4, 3.7, 31.53], [2.37, 3.69, 29.33], [0.88, 5.32, 29.23], [0.87, 5.32, 27.14], [2.41, 3.7, 26.98], [2.41, 0.47, 38.05], [0.88, 8.54, 38.27], [0.88, 2.08, 35.91], [2.4, 0.47, 35.98], [2.4, 0.47, 33.73], [3.93, 2.08, 33.73], [0.88, 2.08, 31.49], [2.4, 0.47, 31.52], [2.41, 0.47, 29.31], [0.88, 2.06, 29.28], [0.87, 2.11, 27.13], [2.43, 0.48, 26.95], [2.41, 6.93, 38.05], [0.88, 5.31, 38.27], [0.88, 8.54, 35.91], [2.4, 6.92, 35.98], [2.4, 6.92, 33.73], [3.93, 8.54, 33.73], [0.88, 8.53, 31.49], [2.4, 6.92, 31.53], [2.4, 6.93, 29.31], [0.88, 8.54, 29.25], [0.87, 8.53, 27.18], [2.4, 6.91, 26.96], [5.46, 3.7, 38.05], [3.93, 2.08, 38.27], [3.93, 5.31, 35.91], [5.45, 3.7, 35.98], [5.45, 3.7, 33.73], [0.88, 5.31, 33.73], [3.92, 5.31, 31.48], [5.45, 3.7, 31.54], [5.49, 3.69, 29.34], [3.93, 5.3, 29.26], [3.92, 5.3, 27.2], [5.45, 3.7, 26.99], [5.46, 0.47, 38.05], [3.93, 8.54, 38.27], [3.93, 2.08, 35.91], [5.45, 0.47, 35.98], [5.45, 0.47, 33.73], [0.88, 2.08, 33.73], [3.93, 2.08, 31.5], [5.45, 0.47, 31.54], [5.45, 0.46, 29.34], [3.93, 2.09, 29.3], [3.96, 2.13, 27.25], [5.44, 0.46, 27.07], [5.46, 6.93, 38.05], [3.93, 5.31, 38.27], [3.93, 8.54, 35.91], [5.45, 6.92, 35.98], [5.45, 6.92, 33.73], [0.88, 8.54, 33.73], [3.93, 8.53, 31.48], [5.45, 6.92, 31.53], [5.44, 6.94, 29.32], [3.92, 8.54, 29.25], [3.93, 8.49, 27.13], [5.45, 6.92, 26.96]], "relaxed_positions_A": [[5.89, 3.18, 7.21], [3.77, 2.81, 6.53], [2.88, 4.63, 7.46], [0.77, 5.22, 7.04], [5.8, 9.26, 8.29], [3.73, 9.22, 7.62], [3.11, 1.48, 8.08], [0.94, 1.41, 8.03], [4.02, 5.85, 8.93], [0.07, 5.77, 8.98], [0.85, 7.72, 9.38], [3.13, 7.93, 9.36], [3.8, 2.17, 10.04], [6.08, 2.22, 9.96], [0.74, 4.35, 10.45], [3.09, 4.37, 10.47], [0.04, 8.44, 11.45], [3.82, 8.41, 11.47], [3.03, 0.83, 11.75], [0.77, 0.94, 11.79], [6.08, 5.02, 12.5], [3.82, 5.07, 12.6], [3.09, 7.06, 12.96], [0.95, 7.02, 13.0], [4.0, 1.6, 13.67], [0.05, 1.55, 13.72], [0.77, 3.54, 14.07], [3.03, 3.6, 14.17], [3.82, 7.67, 14.88], [6.08, 7.78, 14.92], [0.75, 0.23, 15.23], [3.09, 0.19, 15.27], [0.04, 4.21, 16.21], [3.8, 4.18, 16.24], [3.03, 6.31, 16.55], [0.77, 6.42, 16.59], [6.08, 0.81, 17.3], [3.82, 0.86, 17.4], [3.09, 2.85, 17.76], [0.95, 2.81, 17.8], [4.0, 7.07, 18.47], [0.05, 7.03, 18.52], [0.77, 9.02, 18.87], [3.03, 9.07, 18.97], [3.81, 3.42, 19.7], [6.06, 3.58, 19.7], [0.75, 5.69, 20.02], [3.08, 5.61, 19.98], [0.05, 0.05, 21.01], [3.8, 0.0, 21.05], [3.02, 2.16, 21.5], [0.74, 2.28, 21.39], [0.02, 6.22, 22.12], [3.85, 6.25, 22.09], [3.13, 8.23, 22.47], [0.99, 8.23, 22.55], [3.97, 2.83, 23.48], [0.02, 3.0, 23.3], [0.69, 4.92, 23.88], [2.81, 4.7, 23.32], [3.94, 8.7, 24.38], [6.05, 9.29, 24.21], [0.81, 1.58, 24.66], [3.05, 1.07, 24.89], [2.41, 3.69, 38.1], [0.88, 2.08, 38.33], [0.88, 5.31, 35.97], [2.4, 3.69, 36.04], [2.4, 3.69, 33.79], [3.93, 5.31, 33.79], [0.88, 5.31, 31.51], [2.41, 3.7, 31.59], [2.38, 3.68, 29.38], [0.88, 5.31, 29.31], [0.87, 5.31, 27.21], [2.41, 3.7, 27.07], [2.41, 0.47, 38.1], [0.88, 8.54, 38.33], [0.88, 2.08, 35.97], [2.4, 0.46, 36.04], [2.4, 0.46, 33.79], [3.93, 2.08, 33.79], [0.88, 2.08, 31.53], [2.4, 0.46, 31.58], [2.4, 0.48, 29.34], [0.88, 2.07, 29.35], [0.86, 2.13, 27.2], [2.42, 0.46, 27.02], [2.41, 6.92, 38.1], [0.88, 5.31, 38.33], [0.88, 8.53, 35.97], [2.4, 6.92, 36.04], [2.4, 6.92, 33.79], [3.93, 8.53, 33.79], [0.88, 8.54, 31.52], [2.4, 6.92, 31.59], [2.39, 6.93, 29.37], [0.88, 8.54, 29.31], [0.88, 8.52, 27.24], [2.4, 6.92, 27.05], [5.46, 3.69, 38.1], [3.93, 2.08, 38.33], [3.93, 5.31, 35.97], [5.45, 3.69, 36.04], [5.45, 3.69, 33.79], [0.88, 5.31, 33.79], [3.93, 5.31, 31.53], [5.45, 3.7, 31.6], [5.48, 3.68, 29.38], [3.93, 5.3, 29.32], [3.92, 5.3, 27.25], [5.44, 3.7, 27.07], [5.46, 0.47, 38.1], [3.93, 8.54, 38.33], [3.93, 2.08, 35.97], [5.45, 0.46, 36.04], [5.45, 0.46, 33.79], [0.88, 2.08, 33.79], [3.93, 2.07, 31.54], [5.45, 0.46, 31.59], [5.47, 0.47, 29.36], [3.93, 2.08, 29.34], [3.95, 2.13, 27.27], [5.44, 0.46, 27.12], [5.46, 6.92, 38.1], [3.93, 5.31, 38.33], [3.93, 8.53, 35.97], [5.45, 6.92, 36.04], [5.45, 6.92, 33.79], [0.88, 8.53, 33.79], [3.93, 8.53, 31.53], [5.45, 6.92, 31.59], [5.46, 6.93, 29.37], [3.93, 8.54, 29.32], [3.94, 8.46, 27.21], [5.46, 6.92, 27.05]], "largest_force_eV_per_A": 0.04}, "notes_on_the_results": {"known_limit": "Against measurements of liquid metals on crystals with a gap, this method's works of separation did worse than predicting no change. They are those of ideal, clean faces, and can be many times the measured ones, above all on diamond, SiC and nitrides. "}, "run_times": ["structure search with the learned potential PET-MAD and D3 (136 atoms): 246 s on 16 vCPUs (AMD EPYC).", "r²SCAN+rVV10 potentials and edges of a bulk crystal in our DFT code (16 atoms): 27 s on 16 vCPUs (AMD EPYC).", "HSE06 band edges of a bulk crystal in our DFT code (16 atoms): 15 s on 16 vCPUs (AMD EPYC).", "r²SCAN+rVV10 relaxation of a slab in our DFT code, 3 runs (64 to 136 atoms): 44 to 548 s each on 16 vCPUs (AMD EPYC, Intel Xeon).", "r²SCAN+rVV10 single point of a slab in our DFT code, 3 runs (64 to 136 atoms): 63 to 319 s each on 16 vCPUs (AMD EPYC, Intel Xeon)."]}